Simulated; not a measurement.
{"formula": "KMoO3F", "space_group": "P2_1/m", "property": "Bader charges", "method": {"name": "r²SCAN, with Bader's analysis of the density", "program": "our DFT code", "known_error": "In our tests on over 100 crystals, our DFT code's and VASP's mean charges of an element differed by 0.01 e in the median, and by about 0.3 e at most, in perchlorates, where our DFT code's match a calculation with all the electrons."}, "notes": ["Sites are numbered by element in the order of the structure's list, and are given only where an element's atoms differ by 0.05 e or more.", "A Bader charge is not an oxidation state: in a salt it's usually smaller, and in an alloy it also counts how the atoms share the space.", "Our own script averages the atoms' charges, and gives any maximum of the density on a bond between two like atoms of a non-metal or metalloid to those atoms.", "The remaining notes are on the crystal's structure and ground state.", "In a wide-gap oxide of Ti, V, Nb, Ta, Mo or W, the gap in r²SCAN is typically 0 to 15% below the measured edge of absorption, by our tests."], "values": {"mean_charges_e": {"K": 0.9, "Mo": 2.83, "O": -0.98, "F": -0.78}, "charges_of_unlike_sites_e": {"O1": -0.89, "O2": -1.16, "O3": -0.9}, "mean_basin_volumes_Å3": {"K": 19.2, "Mo": 9.2, "O": 16.8, "F": 14.3}}, "structure": {"cell": {"a": 6.854, "b": 3.733, "c": 7.761, "beta": 106.29}, "sites": [["K", "2e", 0.084, 0.25, 0.242], ["Mo", "2e", 0.3993, 0.25, 0.8091], ["O", "2e", 0.2121, 0.25, 0.6103], ["O", "2e", 0.5843, 0.25, 0.1135], ["O", "2e", 0.6174, 0.25, 0.7421], ["F", "2e", 0.1685, 0.25, 0.9363]], "relaxed_in": "r²SCAN", "starting_structure": "a guess, made by putting other elements into another crystal's structure, and relaxing or resizing it with learned potentials"}, "ground_state": {"method": "r²SCAN", "program": "our DFT code", "energy_above_hull_meV_per_atom": 6, "magnetic_order": "none"}, "repeats": [{"of": "Bader's analysis", "report": ["The program critic2 divided VASP's r²SCAN density of our DFT code's structure among the atoms by Bader's method.", "Bader charges, in e, as each element's mean: K +0.90, Mo +2.80, O −0.97 and F −0.78.", "Where an element's atoms differ, their charges by site are: O1 −0.88, O2 −1.15 and O3 −0.89."]}], "notes_on_the_results": {"notes": ["The basins leave out 2% of the cell, where the density is under 0.001 electrons per bohr³."]}, "run_times": {"this_property": ["Our DFT code, r²SCAN single point with Bader charges (12 atoms, 200 k-points): 27 s on 4 vCPUs (Intel Xeon)."]}}